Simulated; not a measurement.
{"formula": "Y3BiO3", "space_group": "C2/m", "property": "orbital make-up of the electronic states", "method": {"name": "r²SCAN, with Löwdin's projections of the states", "program": "our DFT code", "known_error": "In our tests on 61 crystals, our DFT code and VASP agreed within 0.05 eV on a centre and 1 point on a share nine times in ten, but another choice of orbitals often changes a share by 10 to 60% of itself, and typically moves a centre by 0.1 eV, or by 0.3 for an early metal's d and 0.7 for a metal's p."}, "notes": ["Our DFT code projects the states on free atoms' orbitals, made orthogonal by Löwdin's method, and our own script averages over energy, so counts and shares are approximate.", "A shell's centre is the mean energy of the middle 80% of its filled states, over all its element's atoms, and its marks are the means around their 10% and 90% points. Its count includes its share of the bonds, so a formally empty shell has one too.", "What a shell has below the lowest energy that is counted, as in the 2s bands of N, O and F, is left out, so its count can be short.", "Energies are from the valence-band top, and states are counted down to −12 eV, or −17 for Bi 6s. A shell may have gaps between its marks, so its centre is a mean and needn't be a level. Weight in a distant band can pull a mark far out, and the centre too.", "The shares of the highest filled and the lowest empty state are means over any states that are degenerate with them. Those within 0.3 eV can differ, since a flatter band nearby can outweigh that state.", "The rest of the states lies in shells that aren't named, such as most elements' outer s, or in no orbital, as between the atoms. Most metals' empty p shells aren't projected on, so their neighbours' counts and shares take in part of that weight.", "The d shell of Y is wide enough to take in part of the neighbours' states, so its weight in the filled states can be too high.", "These states are calculated without spin–orbit coupling, which would split Bi 6p."], "caution": "The crystal's structure or ground state is in some doubt; see the notes after the results.", "values": {"filled_shells": {"Y 4d": {"electrons_per_atom": 1.4, "centre_eV": -5.18, "lower_mark_eV": -7.6, "upper_mark_eV": -1.8}, "Bi 6s": {"electrons_per_atom": 1.6, "centre_eV": -11.22, "lower_mark_eV": -11.7, "upper_mark_eV": -9.4}, "Bi 6p": {"electrons_per_atom": 4.0, "centre_eV": -2.57, "lower_mark_eV": -4.4, "upper_mark_eV": -1.2}, "O 2p": {"electrons_per_atom": 4.9, "centre_eV": -5.8, "lower_mark_eV": -6.6, "upper_mark_eV": -4.7}}, "shares_within_0.3_eV_of_the_valence_band_top_percent": {"Bi 6p": 61, "Y 4d": 31, "O 2p": 5, "the rest": 2}, "shares_within_0.3_eV_of_the_conduction_band_bottom_percent": {"Y 4d": 79, "O 2p": 5, "Bi 6p": 1, "the rest": 15}, "shares_of_the_highest_filled_state_percent": {"Bi 6p": 60, "Y 4d": 32, "O 2p": 6, "the rest": 1}, "shares_of_the_lowest_empty_state_percent": {"Y 4d": 79, "O 2p": 5, "Bi 6p": 2, "the rest": 14}}, "structure": {"cell": {"a": 13.114, "b": 3.897, "c": 11.737, "beta": 118.43}, "sites": [["Y", "4i", 0.1221, 0, 0.4403], ["Y", "4i", 0.1291, 0, 0.9038], ["Y", "4i", 0.3459, 0, 0.795], ["Bi", "4i", 0.3815, 0, 0.3197], ["O", "4i", 0.0623, 0, 0.1911], ["O", "4i", 0.3108, 0, 0.5922], ["O", "4i", 0.3374, 0, 0.9857]], "relaxed_in": "r²SCAN", "starting_structure": "a guess, made by putting other elements into another crystal's structure, and relaxing or resizing it with learned potentials"}, "ground_state": {"method": "r²SCAN", "program": "our DFT code", "energy_above_hull_meV_per_atom": 36, "magnetic_order": "none"}, "notes_on_the_results": {"notes": ["The remaining notes are on the crystal's structure and ground state.", "In r²SCAN, a gap as narrow as this crystal's is often half the real one, or less."]}, "run_times": {"this_property": ["Our DFT code, r²SCAN single point with density of states (14 atoms, 8×8×8 k-mesh, 15×15×15 k-mesh for the density of states): 82 s on 16 vCPUs (AMD EPYC)."]}}